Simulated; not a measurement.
{"title": "Ordered monolayers of R–SH (R = octyl) on bare Mo(110)", "method": "Plane-wave PAW DFT in VASP 6.6.1, at 0 K with no vibrations. rev-vdW-DF2 relaxed the structures, and r²SCAN+rVV10, optB88-vdW and BEEF-vdW are single points on those. The three vdW-DFs use VASP's recommended PAW datasets at 500 eV, and r²SCAN+rVV10 harder ones at 600 eV. The single points have real-space projectors, a dipole correction and on a metal a finer mesh of k-points than the relaxations. Smearing is Gaussian, of 0.15 eV on a metal and otherwise 0.03, and energies are extrapolated to none. At each density, rigid molecules with extended chains were packed from random starts, the learned potential PET-MAD-S with D3 relaxed and varied the best of those, and DFT relaxed the lowest few. The free molecule is the lowest of up to four conformers, with its chain extended.", "known_errors": "This kind of calculation missed our marks against measured monolayers, each of which was compared at its measured density, or else at the one with the lowest energy per molecule. For 33 layers the change of work function was off by 0.5 to 0.6 eV (69 to 87%, by the functional), mostly too negative, which is about as poor as guessing one value. Only 8 of those were measured from a clean face, and there rev-vdW-DF2 was off by 0.4 eV (56%). The tilts of 22 were off by 23° (109%), mostly too large. The thicknesses of 13 were off by 18%, and the densities of 18 by 19%, both mostly too small. The energies are unchecked. A second, harder search of 55 random layers found a packing over 0.1 eV lower for 3 of them, by up to 0.3 eV (16%). It moved their changes of work function, which depend strongly on the packing, by about 0.14 eV (12%) on average, and by up to 1.6 eV. Finer k-points moved 16 layers' energies by at most 0.02 eV (0.3% on average). The layer is a perfect crystal with at most three molecules in its cell, on a flat face. So small a cell can space the heads unevenly, which overstates a layer's crowding. A real layer has disordered chains, domains and pinholes, and may rebuild the face, as thiolates do on Cu, Ag and Au by binding adatoms. The search started from the stated form of the head, with acidic protons free to move, so another form may be lower. No barrier to forming the layer, or to its falling apart, was calculated. The energies leave out the entropy that a gas loses on binding, and any solvent, so they don't by themselves say which density forms. ", "face": {"name": "bare Mo(110)", "made": "The slab was cut from the bulk crystal, with 4 atomic layers. The lowest 2 are held at the bulk's places. It keeps the lattice constants of r²SCAN+rVV10, and was relaxed again in each layer's own cell."}, "molecule": {"formula": "C₈H₁₈S", "smiles": "SCCCCCCCC", "R": "octyl"}, "equation": "R–SH → RS* + ½ H₂", "notation": "* marks what is on the face, and a negative energy is downhill from the clean face and the gas. A tilt is from the face's normal, and the thickness runs from the clean face's highest atom to each molecule's highest, both other than H, and is averaged over the cell's molecules. The change of work function is that of the vacuum level over the face, against that under the slab.", "layers": [{"molecules_per_nm²": 4.77, "area_per_molecule_Å²": 21.0, "molecules_in_the_cell": 1, "k_points": "9×10", "energy_of_the_equation_per_molecule_eV": {"rev-vdW-DF2": -3.06, "r²SCAN+rVV10": -3.25, "optB88-vdW": -3.25, "BEEF-vdW": -2.62}, "energy_per_area_in_rev-vdW-DF2_eV_per_nm²": -14.6, "change_of_work_function_eV": {"rev-vdW-DF2": -2.07, "r²SCAN+rVV10": -2.14, "optB88-vdW": -2.02, "BEEF-vdW": -1.9}, "work_function_of_the_clean_slab_eV": {"rev-vdW-DF2": 4.83, "r²SCAN+rVV10": 4.76, "optB88-vdW": 4.84, "BEEF-vdW": 4.79}, "tilt_of_each_tail_degrees": [35], "thickness_Å": 10.6, "gauche_bonds_within_the_cell's_tails": 0, "each_molecule's_bonds_to_the_face_Å": ["S–Mo 2.42, S–Mo 2.46, S–Mo 2.52"], "packings_relaxed_with_the_potential": 54, "DFT's_other_packings_above_it_eV_per_molecule": [0.0, 0.06]}, {"molecules_per_nm²": 4.09, "area_per_molecule_Å²": 24.5, "molecules_in_the_cell": 2, "k_points": "4×9", "energy_of_the_equation_per_molecule_eV": {"rev-vdW-DF2": -3.08, "r²SCAN+rVV10": -3.27, "optB88-vdW": -3.26, "BEEF-vdW": -2.67}, "energy_per_area_in_rev-vdW-DF2_eV_per_nm²": -12.6, "change_of_work_function_eV": {"rev-vdW-DF2": -1.96, "r²SCAN+rVV10": -2.03, "optB88-vdW": -1.92, "BEEF-vdW": -1.8}, "work_function_of_the_clean_slab_eV": {"rev-vdW-DF2": 4.84, "r²SCAN+rVV10": 4.77, "optB88-vdW": 4.85, "BEEF-vdW": 4.8}, "tilt_of_each_tail_degrees": [47, 43], "thickness_Å": 9.5, "gauche_bonds_within_the_cell's_tails": 0, "each_molecule's_bonds_to_the_face_Å": ["S–Mo 2.42, S–Mo 2.46, S–Mo 2.49", "S–Mo 2.40, S–Mo 2.41, S–Mo 2.62, S–Mo 2.83"], "packings_relaxed_with_the_potential": 78, "DFT's_other_packings_above_it_eV_per_molecule": [0.04, 0.1]}, {"molecules_per_nm²": 3.58, "area_per_molecule_Å²": 28.0, "molecules_in_the_cell": 1, "k_points": "7×9", "energy_of_the_equation_per_molecule_eV": {"rev-vdW-DF2": -3.14, "r²SCAN+rVV10": -3.3, "optB88-vdW": -3.31, "BEEF-vdW": -2.74}, "energy_per_area_in_rev-vdW-DF2_eV_per_nm²": -11.2, "change_of_work_function_eV": {"rev-vdW-DF2": -1.6, "r²SCAN+rVV10": -1.67, "optB88-vdW": -1.56, "BEEF-vdW": -1.46}, "work_function_of_the_clean_slab_eV": {"rev-vdW-DF2": 4.83, "r²SCAN+rVV10": 4.76, "optB88-vdW": 4.84, "BEEF-vdW": 4.79}, "tilt_of_each_tail_degrees": [51], "thickness_Å": 8.8, "gauche_bonds_within_the_cell's_tails": 0, "each_molecule's_bonds_to_the_face_Å": ["S–Mo 2.45, S–Mo 2.47, S–Mo 2.48"], "packings_relaxed_with_the_potential": 65, "DFT's_other_packings_above_it_eV_per_molecule": [0.09, 0.11]}], "between_the_densities": {"molecules_per_nm²_with_the_lowest_energy_per_molecule": {"rev-vdW-DF2": 3.58, "r²SCAN+rVV10": 3.58, "optB88-vdW": 3.58, "BEEF-vdW": 3.58}, "one_density_is_within_0.05_eV_of_the_lowest_in_every_method": true, "energy_of_each_added_molecule_eV": {"from 3.58 to 4.09 per nm²": {"rev-vdW-DF2": -2.7, "r²SCAN+rVV10": -3.1, "optB88-vdW": -2.9, "BEEF-vdW": -2.2}, "from 4.09 to 4.77 per nm²": {"rev-vdW-DF2": -2.9, "r²SCAN+rVV10": -3.1, "optB88-vdW": -3.2, "BEEF-vdW": -2.3}}, "note": "An added molecule's energy is a small difference between two layers, which magnifies their errors several times."}, "structure_of_one_layer": {"molecules_per_nm²": 4.77, "cell_Å": [[0.908, 5.134, 0.0], [-3.63, 2.567, 0.0], [0.0, 0.0, 36.0]], "atoms_Å": ["Mo -2.72 3.85 1.00 held", "Mo -1.82 5.13 3.22 held", "Mo -1.81 1.28 5.46", "Mo -0.91 2.59 7.61", "Mo 0.00 3.85 1.00 held", "Mo 0.00 0.00 3.22 held", "Mo -2.74 3.84 5.43", "Mo -1.83 5.15 7.60", "Mo -1.82 1.28 1.00 held", "Mo -0.91 2.57 3.22 held", "Mo 0.00 3.87 5.45", "Mo -0.01 0.01 7.67", "S -0.60 6.16 9.42", "C -0.21 5.61 11.16", "C 1.10 6.16 11.70", "C 1.29 5.74 13.17", "C 2.57 6.26 13.82", "C 2.70 5.82 15.28", "C 3.95 6.34 15.98", "C 4.06 5.88 17.44", "C 5.30 6.43 18.14", "H -0.21 4.51 11.11", "H -1.07 5.94 11.77", "H 1.11 7.26 11.62", "H 1.94 5.80 11.08", "H 1.27 4.64 13.23", "H 0.42 6.09 13.76", "H 2.59 7.37 13.77", "H 3.45 5.91 13.25", "H 1.80 6.15 15.84", "H 2.68 4.71 15.33", "H 4.85 6.02 15.43", "H 3.95 7.45 15.94", "H 4.07 4.78 17.47", "H 3.15 6.19 17.99", "H 5.28 7.53 18.17", "H 5.37 6.07 19.18", "H 6.22 6.13 17.62"]}, "run_times": ["rev-vdW-DF2 relaxation of a molecule in VASP, with the learned potential PET-MAD-S choosing the steps, 2 runs (27 atoms): 268 to 273 s each on 32 vCPUs (AMD EPYC).", "single points of a molecule in VASP, in rev-vdW-DF2, optB88-vdW, BEEF-vdW (27 atoms): 271 s on 32 vCPUs (AMD EPYC).", "single points of a molecule in VASP, in r²SCAN+rVV10 (27 atoms): 659 s on 32 vCPUs (AMD EPYC).", "rev-vdW-DF2 relaxation of a molecule in VASP, with the learned potential PET-MAD-S choosing the steps (2 atoms): 160 s on 8 vCPUs (AMD EPYC).", "single points of a molecule in VASP, in rev-vdW-DF2, optB88-vdW, BEEF-vdW (2 atoms): 206 s on 8 vCPUs (AMD EPYC).", "single points of a molecule in VASP, in r²SCAN+rVV10 (2 atoms): 183 s on 8 vCPUs (AMD EPYC).", "search over packings with the learned potential PET-MAD-S and D3, 2 runs (38 to 42 atoms): 178 to 262 s each on 16 vCPUs (AMD EPYC).", "rev-vdW-DF2 relaxation in VASP, with the learned potential PET-MAD-S choosing the steps, 16 runs (12 to 42 atoms): 585 to 3,976 s each on 16 vCPUs (AMD EPYC, Intel Xeon).", "single points in VASP, in rev-vdW-DF2, optB88-vdW, BEEF-vdW, 11 runs (12 to 42 atoms): 1,659 to 5,323 s each on 16 vCPUs (AMD EPYC, Intel Xeon).", "single points in VASP, in r²SCAN+rVV10, 6 runs (12 to 80 atoms): 1,664 to 5,561 s each on 32 vCPUs (AMD EPYC, Intel Xeon).", "single points in VASP, in rev-vdW-DF2, with spin, 2 runs (38 to 42 atoms): 741 to 903 s each on 16 vCPUs (AMD EPYC).", "search over packings with the learned potential PET-MAD-S and D3 (80 atoms): 367 s on 32 vCPUs (AMD EPYC).", "rev-vdW-DF2 relaxation in VASP, with the learned potential PET-MAD-S choosing the steps, 3 runs (80 atoms): 3,354 to 4,718 s each on 32 vCPUs (AMD EPYC).", "single points in VASP, in rev-vdW-DF2, optB88-vdW, BEEF-vdW, 3 runs (80 atoms): 2,811 to 5,264 s each on 32 vCPUs (AMD EPYC).", "single points in VASP, in rev-vdW-DF2, with spin (80 atoms): 1,116 s on 32 vCPUs (AMD EPYC)."]}